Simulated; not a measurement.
{"step": "NCCN* → CCN* + N*", "face": "Ru(0001)", "method": "r²SCAN+rVV10 single points in two plane-wave PAW programs, our DFT code and VASP 6.6.1 (at 600 eV, mostly on its GW or hard potentials, with real-space projectors and from a rough start in RPBE), on a saddle and the minima on its two sides, as rev-vdW-DF2 made them from a learned potential's path. They share the slab of 64 atoms, the k-mesh and the smearing. Both values are without spin, so that they can be compared. rev-vdW-DF2 found no moment at the saddle, though r²SCAN may have a lower, magnetic state. The minima needn't be the lowest states of the reactants and products, and a star marks what is adsorbed. This tests the programs, and says nothing of the functional's own error.", "bonded": {"before": "C to 3 Ru; N to 3 Ru", "top": "C to 3 Ru; N to 3 Ru", "after": "C to 3 Ru; N to 3 Ru"}, "top_above_the_minimum_before_it_eV": {"our DFT code": 0.523, "VASP": 0.523, "difference": "0.000 eV, 0.0% of their mean size"}, "top_above_the_minimum_after_it_eV": {"our DFT code": 0.306, "VASP": 0.307, "difference": "0.001 eV, 0.3% of their mean size"}, "run_times": ["r²SCAN+rVV10 single point on a slab in our DFT code, with a search for lower electronic states, 3 runs (68 atoms): 139 to 193 s each on 16 vCPUs (AMD EPYC)."]}